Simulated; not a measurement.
{"property": "how strain changes a point defect's energies", "host": "zinc-blende GaAs", "formula": "GaAs", "defect": "F on a site of As", "symbol": "F_As", "method": "Plane-wave PAW DFT, in a supercell of 256 sites with one k-point away from Γ, Gaussian smearing of 0.01 eV and no symmetry, at 0 K and without vibrations, dispersion or spin–orbit coupling. Each charge starts from its own lowest site, structure and spin, which a search of many sites, rebonded shapes and random moves had found in r²SCAN and HSE06, without strain. Other low shapes or spins were tried again here, and any that came lower was taken. HSE06 relaxed the atoms to 0.005 eV/Å without strain, and to 0.01 at each strain of the series. DD-r²SCAN and r²SCAN each moved the atoms again, without strain. Each method has its own lattice and elastic constants, and its cutoff's middle is 510 eV in HSE06, 570 eV in DD-r²SCAN and 570 eV in r²SCAN. DD-r²SCAN is a dielectric-dependent global hybrid on r²SCAN, whose 8.6% of exact exchange is the inverse of r²SCAN's optical permittivity. G₀W₀ gives only the slope of the host's gap, on r²SCAN's orbitals and lattice and among 6×6×6 k-points, and warned that its gap or screening isn't converged. Each relaxed cell was searched for lower electronic states. A strained one starts from the unstrained structure and magnetic order, so another form may come lower under strain. Dipoles come from the stress less the perfect supercell's, averaged over the defect's own symmetry. Charged formation energies have Kumagai and Oba's correction, with r²SCAN's static permittivity and its slope in the strain. Their dipoles take the band edge's own slope, in place of the program's estimated offset.", "known_error": "Against measurements, and as a share of their mean size, HSE06 missed the volumes of 12 dopants in Si, Ge, GaAs and diamond by 20% on average, the pressure shifts of 16 levels in Si, Ge, GaAs and InP by 19%, and the traceless dipoles of 6 defects in Si and diamond by 26%, with every clear sign right. Most of those levels' shifts are largely the band's own. No other host was checked, and so no oxide or nitride.", "definitions": "Strain and stress are positive in tension. The conventional cell's a lies along x and its b in the plane of x and y, and tensors are listed as xx, yy, zz, yz, xz and xy. The elastic dipole is minus the formation energy's slope in the strain, with the atoms' chemical potentials fixed. The relaxation volume is that energy's slope in the pressure, where 1 Å³ is 6.24 meV/GPa. It's the crystal's change of volume at a fixed number of sites. An atom's listed neighbours are only its nearest, and may leave out bonds that are over about a tenth longer. A charged defect's values depend on where its electrons go, and have the Fermi level tied to the valence band's top unless they name the conduction band. Where a strain splits either edge, dipoles and slopes take its mean, while the series takes the highest valence state and the lowest conduction one. Under biaxial strain the crystal is a film on the named plane with a free face, and under uniaxial stress a bar along the named direction with free sides, both by linear elasticity. Slopes are for the printed orientation under each equivalent plane or direction. The series takes at each sign the one that lowers the energy most, as if the defect could turn. Each charge is oriented and turned by itself, so the difference of two charges' printed slopes needn't be a level's.", "notes": [], "host_crystal": {"space_group": "F-43m", "a_b_c_Å": {"HSE06": [5.683, 5.683, 5.683], "DD-r²SCAN": [5.658, 5.658, 5.658], "r²SCAN": [5.668, 5.668, 5.668]}, "volume_per_atom_Å3": {"HSE06": 22.95, "DD-r²SCAN": 22.64, "r²SCAN": 22.76}, "bulk_modulus_GPa": {"HSE06": 72, "DD-r²SCAN": 75, "r²SCAN": 72}, "elastic_constants_in_HSE06_GPa": {"C11": 117, "C12": 50, "C44": 60}, "band_gap_eV": {"HSE06": 1.29, "DD-r²SCAN": 1.4, "r²SCAN": 0.96}, "gap_under_pressure_meV_per_GPa": {"HSE06": 118.0, "DD-r²SCAN": 113.3, "r²SCAN": 110.7, "G₀W₀": 123.9}, "dipole_to_add_per_unit_charge_for_the_conduction_band_in_HSE06_eV": [8.5, 8.5, 8.5, 0.0, 0.0, 0.0]}, "states": [{"charge": 2, "net_spin_μB": 0, "structure_in_HSE06": {"point_group_within_0.04_Å": "mm2", "in_words": "One F has 2 Ga at 2.06 Å, and lies 0.83 Å from a site of As, which in the perfect crystal has 4 neighbours at a mean 2.46 Å. The host's other largest moves are Ga by 0.52 Å and Ga by 0.52 Å.", "nearest_atoms_Å": ["F 0.00 0.00 0.00", "Ga -1.36 0.74 -1.36", "Ga 1.36 0.74 1.36", "Ga 1.72 -2.55 -1.72", "Ga -1.72 -2.55 1.72"]}, "Bader_charges_and_volumes_in_HSE06": "F -0.82 e and 18.7 Å³; the perfect host's As -0.81 e and 29.4 Å³; the perfect host's Ga +0.81 e and 16.5 Å³", "elastic_dipole_eV": {"HSE06": [3.1, 6.6, 3.1, 0.0, -4.3, 0.0], "DD-r²SCAN": [2.8, 6.4, 2.8, 0.0, -4.2, 0.0], "r²SCAN": [2.8, 6.2, 2.8, 0.0, -4.1, 0.0]}, "relaxation_volume_Å3": {"HSE06": 9.4, "DD-r²SCAN": 8.6, "r²SCAN": 8.7}, "relaxation_volume_with_the_Fermi_level_at_the_conduction_band_Å3": {"HSE06": 47.2, "DD-r²SCAN": 44.9, "r²SCAN": 44.2}, "slopes_of_the_formation_energy": {"meV_per_%_of_biaxial_strain": {"(0 0 1), (1 0 0)": {"HSE06": -70, "DD-r²SCAN": -68, "r²SCAN": -66}, "(0 1 0)": {"HSE06": -5, "DD-r²SCAN": -2, "r²SCAN": -4}}, "meV_per_%_of_strain_under_uniaxial_stress": {"[1 1 0], [1 -1 0], [0 1 1], [0 1 -1]": {"HSE06": -34, "DD-r²SCAN": -33, "r²SCAN": -32}, "[1 0 -1]": {"HSE06": -47, "DD-r²SCAN": -44, "r²SCAN": -43}, "[1 0 1]": {"HSE06": 41, "DD-r²SCAN": 42, "r²SCAN": 40}}}}, {"charge": 0, "net_spin_μB": 0, "structure_in_HSE06": {"point_group_within_0.04_Å": "mm2", "in_words": "One F lies between the sites, with 2 Ga at 2.02 to 2.03 Å. A site of As, which in the perfect crystal has 4 neighbours at a mean 2.46 Å, is empty, with 2 Ga at 2.07 Å and 2 Ga at 2.58 Å from its middle. The host's other largest moves are Ga by 0.60 Å, Ga by 0.60 Å, As by 0.33 Å and As by 0.33 Å.", "nearest_atoms_Å": ["F 0.00 0.59 0.00", "Ga -1.39 1.07 -1.39", "Ga 1.39 1.07 1.39", "Ga 1.00 -2.11 -1.00", "Ga -1.00 -2.11 1.00", "As 2.62 -0.69 -2.62", "As -2.62 -0.69 2.62"]}, "Bader_charges_and_volumes_in_HSE06": "F -0.84 e and 15.0 Å³", "elastic_dipole_eV": {"HSE06": [-9.5, 1.9, -9.5, 0.0, 2.6, 0.0], "DD-r²SCAN": [-9.8, 1.8, -9.8, 0.0, 2.7, 0.0], "r²SCAN": [-9.5, 1.7, -9.5, 0.0, 2.7, 0.0]}, "relaxation_volume_Å3": {"HSE06": -12.7, "DD-r²SCAN": -12.7, "r²SCAN": -12.7}, "slopes_of_the_formation_energy": {"meV_per_%_of_biaxial_strain": {"(0 0 1), (1 0 0)": {"HSE06": -5, "DD-r²SCAN": -4, "r²SCAN": -3}, "(0 1 0)": {"HSE06": 206, "DD-r²SCAN": 213, "r²SCAN": 204}}, "meV_per_%_of_strain_under_uniaxial_stress": {"[1 1 0], [1 -1 0], [0 1 1], [0 1 -1]": {"HSE06": -2, "DD-r²SCAN": -2, "r²SCAN": -2}, "[1 0 -1]": {"HSE06": 128, "DD-r²SCAN": 132, "r²SCAN": 128}, "[1 0 1]": {"HSE06": 74, "DD-r²SCAN": 77, "r²SCAN": 73}}}}], "levels": [{"transition": "(+2/0)", "above_the_valence_band_eV": {"HSE06": 0.57, "DD-r²SCAN": 0.48, "r²SCAN": 0.28}, "growth_of_its_distance_from_the_valence_band_meV_per_GPa": {"HSE06": -69, "DD-r²SCAN": -66, "r²SCAN": -67}, "growth_of_its_distance_from_the_conduction_band_meV_per_GPa": {"HSE06": 187, "DD-r²SCAN": 180, "r²SCAN": 178}}], "agreement_of_the_methods": "Each of the defect's volumes and slopes has 3 methods. Of the 12 that aren't close to zero, they agree on every sign, and their range is a median 5% of the largest size. They agree on the order of the charges' volumes.", "series_in_HSE06": {"hydrostatic_pressure": {"volume_change_%": [-1.5, 0.0, 1.5], "pressure_GPa": [1.12, 0.0, -1.04], "band_gap_eV": [1.413, 1.285, 1.158], "charge_+2": {"change_in_formation_energy_meV": [62, 0, -66], "the_same_at_the_conduction_band_meV": [317, 0, -320], "mean_distance_from_F_to_its_2_nearest_Ga_Å": [2.06, 2.065, 2.07]}, "charge_0": {"change_in_formation_energy_meV": [-91, 0, 80], "mean_distance_from_F_to_its_2_nearest_Ga_Å": [2.019, 2.026, 2.034]}, "(+2/0)_above_the_valence_band_eV": [0.492, 0.568, 0.641]}, "biaxial_strain_on_(0 0 1)_unless_another_is_named": {"strain_%": [-2.0, -1.0, 0.0, 1.0, 2.0], "stress_GPa": [-2.67, -1.29, 0.0, 1.2, 2.32], "volume_change_per_unit_strain": 1.15, "band_gap_eV": [1.393, 1.343, 1.285, 1.115, 0.947], "rise_of_the_valence_top_beyond_its_mean_slope_meV": [83, 39, 0, 72, 139], "what_spin–orbit_coupling_would_add_to_that_rise_meV": [1, 0, 0, -30, -49], "charge_+2": {"plane": ["(0 1 0)", "(0 1 0)", null, "(0 0 1)", "(0 0 1)"], "change_in_formation_energy_meV": [143, 76, 0, 65, 108], "the_same_at_the_conduction_band_meV": [359, 191, 0, -275, -568], "mean_distance_from_F_to_its_2_nearest_Ga_Å": [2.039, 2.052, 2.065, 2.064, 2.063]}, "charge_0": {"plane": ["(0 1 0)", "(0 1 0)", null, "(0 0 1)", "(0 0 1)"], "change_in_formation_energy_meV": [-459, -218, 0, -9, -27], "mean_distance_from_F_to_its_2_nearest_Ga_Å": [2.002, 2.013, 2.026, 2.028, 2.031]}, "(+2/0)_above_the_valence_band_eV": [0.267, 0.421, 0.568, 0.531, 0.501]}, "uniaxial_stress_along_[1 1 0]_unless_another_is_named": {"strain_%": [-1.0, 0.0, 1.0], "stress_GPa": [-1.25, 0.0, 1.19], "volume_change_per_unit_strain": 0.56, "band_gap_eV": [1.271, 1.285, 1.201], "rise_of_the_valence_top_beyond_its_mean_slope_meV": [60, 0, 34], "what_spin–orbit_coupling_would_add_to_that_rise_meV": [-25, 0, -7], "charge_+2": {"direction": ["[1 0 1]", null, "[1 0 -1]"], "change_in_formation_energy_meV": [76, 0, 16], "the_same_at_the_conduction_band_meV": [47, 0, -152], "mean_distance_from_F_to_its_2_nearest_Ga_Å": [2.052, 2.065, 2.064]}, "charge_0": {"direction": ["[1 0 -1]", null, "[1 1 0]"], "change_in_formation_energy_meV": [-133, 0, -6], "mean_distance_from_F_to_its_2_nearest_Ga_Å": [2.026, 2.026, 2.027]}, "(+2/0)_above_the_valence_band_eV": [0.464, 0.568, 0.557]}}, "run_times": ["HSE06 relaxation and search for lower states of the perfect supercell, in the DFT code (256 atoms): 126 s on one H200.", "HSE06 relaxation and search for lower states, in the DFT code, 2 runs (256 atoms): 125 to 127 s each on one H200.", "HSE06 relaxations and searches for lower states under strain of the perfect supercell, in the DFT code, 2 runs (256 atoms): 252 to 480 s each on one H100.", "HSE06 relaxations and searches for lower states under strain of the perfect supercell, in the DFT code, 4 runs (256 atoms): 241 to 459 s each on one H200.", "HSE06 relaxations and searches for lower states under strain, in the DFT code, 2 runs (256 atoms): 924 to 933 s each on one H200.", "r²SCAN relaxation and search for lower states of the perfect supercell, in the DFT code (256 atoms): 332 s on 32 vCPUs (AMD EPYC).", "r²SCAN relaxation, in the DFT code, 2 runs (256 atoms): 267 to 318 s each on 32 vCPUs (AMD EPYC).", "DD-r²SCAN relaxation and search for lower states of the perfect supercell, in the DFT code (256 atoms): 180 s on one H100.", "DD-r²SCAN relaxation and search for lower states, in the DFT code, 2 runs (256 atoms): 157 to 165 s each on one H200.", "r²SCAN relaxation and search for lower states, in the DFT code, 2 runs (256 atoms): 551 to 687 s each on 32 vCPUs (AMD EPYC)."]}